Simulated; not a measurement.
{"material": "amorphous Si₁₇Se₈₃", "family": "chalcogenide glasses", "design": {"Ge": 0, "As": 0, "Sb": 0, "Si": 17, "Ga": 0, "chalcogens": {"Se": 100}}, "nominal_atomic_percent": {"Si": 17, "Se": 83.0}, "method": "One small cell of this glass, which a learned potential quenched from the melt. r²SCAN-D3 in the DFT code relaxed the atoms without spin, in a cell whose volume the potential had set, and HSE06 was run on the result. A gap lies between a cell's highest filled and lowest empty levels at Γ. The gap without tail states leaves about four orbitals per hundred atoms out of each band. The formation energy is from the elements' crystals, with no correction. The quench is many orders of magnitude faster than any real melt's, and the glass has no hydrogen or pores, so a deposited film may be denser or lighter. This composition may crystallise or unmix when it is really melted. In tests r²SCAN-D3 lowered the potential's resting cells by 20 to 75 meV/atom, so the potential's structures are approximate.", "check_against_measurements": "None of these values has been checked against measurements.", "atoms_in_the_cell": {"Se": 67, "Si": 14}, "shows_crystalline_order": false, "formation_energy_ev_per_atom": -0.171, "r2scan_gap_ev": 0.891, "r2scan_gap_without_tail_states_ev": 1.848, "hse06_gap_ev": 1.303, "hse06_gap_without_tail_states_ev": 2.459, "relaxation": {"converged": true, "steps": 25, "energy_change_ev": -3.483, "largest_force_left_ev_per_angstrom": 0.035}, "structure_from_the_learned_potential": {"cubic_cell_side_angstrom": 13.798, "positions_angstrom": {"Se": [[10.454, 1.559, 12.929], [13.143, 1.959, 1.686], [0.986, 5.821, 2.352], [0.397, 2.469, 7.156], [10.963, 1.285, 4.574], [3.756, 11.176, 10.609], [2.391, 2.807, 0.883], [7.803, 4.486, 2.912], [4.534, 13.791, 8.24], [8.426, 9.955, 9.082], [7.361, 4.558, 13.137], [6.016, 3.215, 7.233], [9.285, 1.628, 8.508], [8.252, 8.051, 3.473], [9.444, 2.12, 1.226], [7.882, 13.0, 3.839], [3.076, 1.695, 4.786], [5.936, 8.004, 11.095], [9.081, 4.634, 6.237], [11.346, 5.923, 3.699], [12.362, 9.332, 0.5], [1.969, 12.472, 3.021], [10.043, 9.482, 0.193], [13.538, 12.983, 8.838], [8.287, 9.045, 5.596], [3.606, 9.475, 13.675], [12.581, 4.686, 5.283], [6.698, 6.329, 3.846], [9.951, 8.185, 8.879], [12.538, 6.034, 10.267], [11.089, 12.641, 1.611], [0.93, 12.132, 13.158], [2.357, 4.982, 4.095], [1.345, 0.956, 8.707], [12.201, 13.609, 10.709], [3.082, 7.039, 4.966], [3.754, 13.28, 4.275], [3.555, 6.489, 7.196], [5.868, 9.094, 6.044], [4.657, 5.091, 10.432], [6.606, 12.614, 8.569], [4.393, 6.005, 0.837], [9.796, 12.376, 6.909], [0.58, 9.247, 11.224], [1.667, 5.995, 12.455], [11.908, 4.997, 13.734], [10.853, 8.45, 6.362], [0.776, 1.381, 5.094], [1.462, 10.461, 4.12], [7.04, 11.012, 12.517], [9.69, 8.245, 12.011], [5.797, 7.233, 7.406], [4.206, 2.481, 13.205], [13.574, 8.046, 7.535], [7.131, 0.85, 5.387], [11.309, 11.544, 11.465], [6.471, 1.792, 10.853], [11.893, 8.142, 4.166], [11.325, 11.533, 3.69], [0.673, 6.346, 8.947], [0.646, 11.267, 6.191], [11.222, 4.831, 7.206], [3.337, 3.24, 9.663], [5.988, 3.041, 2.506], [8.308, 4.971, 9.768], [13.768, 2.73, 11.745], [1.525, 9.641, 7.616]], "Si": [[2.313, 5.082, 0.654], [8.136, 3.529, 7.999], [12.313, 2.767, 13.497], [5.168, 2.034, 9.002], [13.466, 4.975, 12.071], [8.096, 0.063, 7.32], [13.129, 10.625, 12.541], [5.092, 9.933, 11.998], [7.806, 9.313, 11.213], [2.223, 10.52, 12.178], [11.137, 1.038, 2.322], [6.633, 4.058, 11.035], [9.976, 13.031, 4.753], [5.466, 4.027, 0.495]]}}, "structure_relaxed_by_dft": {"cubic_cell_side_angstrom": 13.798, "positions_angstrom": {"Se": [[10.321, 1.605, 12.905], [13.111, 1.854, 1.542], [1.029, 5.782, 2.332], [1.481, 1.775, 8.404], [11.023, 0.964, 4.43], [3.895, 12.099, 11.452], [2.498, 2.878, 0.889], [7.683, 4.145, 3.297], [4.632, 0.198, 8.108], [8.733, 10.416, 9.418], [7.548, 4.406, 13.295], [6.563, 3.225, 7.322], [9.552, 1.223, 8.5], [6.917, 7.656, 3.17], [9.417, 2.041, 1.253], [7.742, 12.928, 3.763], [2.968, 1.895, 4.905], [5.76, 8.762, 10.98], [9.545, 4.534, 6.509], [11.051, 5.436, 3.531], [12.432, 8.719, 0.172], [1.886, 12.656, 3.234], [10.099, 8.955, 0.33], [12.799, 13.039, 8.736], [8.171, 9.23, 4.414], [3.808, 9.842, 0.284], [12.641, 4.266, 4.752], [6.704, 5.82, 4.615], [8.639, 8.255, 8.519], [12.589, 6.221, 10.262], [10.882, 12.529, 1.315], [0.69, 12.076, 13.784], [2.638, 5.432, 4.003], [1.315, 13.267, 8.893], [12.026, 13.374, 10.914], [3.394, 7.682, 4.161], [3.608, 13.458, 4.665], [3.483, 8.244, 6.388], [6.636, 10.061, 6.079], [5.253, 5.254, 10.3], [6.573, 12.581, 8.562], [4.513, 6.008, 0.653], [9.776, 12.046, 6.651], [1.051, 9.612, 11.361], [1.69, 5.964, 12.392], [11.912, 5.023, 13.622], [9.923, 8.145, 5.834], [0.974, 1.888, 6.113], [1.255, 10.615, 4.084], [7.331, 11.192, 12.948], [9.224, 7.92, 12.179], [5.817, 8.154, 7.104], [4.226, 2.477, 13.092], [13.587, 7.602, 7.07], [7.287, 0.837, 5.384], [11.355, 11.255, 11.65], [6.545, 1.756, 10.876], [11.415, 7.71, 4.029], [11.123, 11.268, 3.306], [0.688, 6.339, 8.738], [13.326, 10.871, 5.752], [11.844, 4.53, 6.993], [3.684, 3.627, 9.496], [5.865, 2.912, 2.48], [8.937, 4.555, 10.089], [13.663, 2.712, 11.642], [0.367, 9.901, 7.67]], "Si": [[2.399, 5.129, 0.602], [8.672, 3.291, 8.197], [12.239, 2.756, 13.417], [5.343, 2.158, 8.973], [13.472, 4.993, 11.959], [8.201, 13.626, 7.252], [13.222, 10.493, 12.708], [5.228, 10.476, 12.395], [7.854, 9.589, 11.367], [2.354, 10.948, 12.689], [11.145, 0.871, 2.169], [6.983, 3.98, 11.132], [9.889, 12.778, 4.497], [5.522, 3.956, 0.461]]}}, "run_times": ["a learned potential's quench at 0.5 K/ps in LAMMPS, 4 melts to a run, 4 runs (400 atoms): 3,689 to 3,974 s each on 4 vCPUs (Intel Xeon).", "a learned potential's quench of 6 small cells in LAMMPS (81 atoms): 253 s on 4 vCPUs (AMD EPYC).", "r²SCAN-D3 relaxation, 6 runs (78 to 82 atoms): 225 to 596 s each on 16 vCPUs (AMD EPYC, Intel Xeon).", "r²SCAN-D3 single point, 6 runs (78 to 82 atoms): 9 to 38 s each on 16 vCPUs (AMD EPYC, Intel Xeon).", "HSE06 single point, 6 runs (78 to 82 atoms): 23 to 60 s each on 16 vCPUs (AMD EPYC, Intel Xeon)."]}